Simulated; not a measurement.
{"series": "Adsorption of the compounds MF4 on amorphous SiO₂ with 4.1 Si–CH₃ per nm²", "what_changes": "the central atom M", "about": "These values are gathered from the members' own records, and the series may have further members that aren't given here. A pair of members is compared in the methods that have both. The methods disagree on it if two put it in opposite orders, each by more than any stated margin, and it's otherwise too close to tell if one is within that margin. Signs are counted likewise. A percentage is null where the mean size is within the margin. Agreement between methods doesn't show that they're right.", "quantities": [{"quantity": "adsorption energy, in eV", "methods_and_checks": ["Plane-wave PAW DFT, with one adsorbate in a periodic slab's cell. A learned potential proposed the poses, r²SCAN+rVV10 relaxed the best, and the other functionals took its lowest structure, which they relaxed again on metals and left as it was elsewhere, so another form may be lower in them. Each value is for the lowest structure found in which the adsorbate stays whole, counted from the clean slab and the free adsorbate, and is negative for binding. A member that reacted in every start, or in effect in its lowest structure, is missing. Reactions weren't searched for and no barrier was calculated, so a member with no remark on a lower product may be only metastable too. Members can also differ in their cell, as each one's coverage shows, and unlike surfaces in their slab's thickness and in how fully they're ended."], "members": [{"member": "CF4", "note": "0.7 per nm²; no bond to the surface, reaching below the outermost atoms; its class is unchecked against measurements", "r²SCAN+rVV10": -0.33, "rev-vdW-DF2": -0.27, "RPBE-D3": -0.22, "HSE06-D3": -0.25, "ωB97M-V": -0.33}, {"member": "SiF4", "note": "0.7 per nm²; no bond to the surface, reaching below the outermost atoms; its class is unchecked against measurements", "r²SCAN+rVV10": -0.42, "rev-vdW-DF2": -0.32, "RPBE-D3": -0.32, "HSE06-D3": -0.42, "ωB97M-V": -0.41}, {"member": "HfF4", "note": "0.7 per nm²; Hf bonded to the surface's O at 2.40 Å, reaching below the outermost atoms; its class is unchecked against measurements", "r²SCAN+rVV10": -1.01, "rev-vdW-DF2": -0.72, "RPBE-D3": -0.48, "HSE06-D3": -0.93, "ωB97M-V": -1.0}], "agreement": {"margin": 0.05, "all methods": {"on_each_member's_sign": {"agree": 3, "disagree": 0}, "on_each_pair's_order": {"agree": 2, "disagree": 0, "too_close_to_tell": 1}}, "rev-vdW-DF2 against r²SCAN+rVV10": {"on_each_member's_sign": {"agree": 3, "disagree": 0}, "on_each_pair's_order": {"agree": 2, "disagree": 0, "too_close_to_tell": 1}, "mean_difference": 0.15, "mean_absolute_difference_as_percent_of_the_mean_size": 25.6, "mean_absolute_difference_in_changes_between_members_as_percent_of_their_mean_size": 33.8}, "RPBE-D3 against r²SCAN+rVV10": {"on_each_member's_sign": {"agree": 3, "disagree": 0}, "on_each_pair's_order": {"agree": 3, "disagree": 0}, "mean_difference": 0.247, "mean_absolute_difference_as_percent_of_the_mean_size": 42.0, "mean_absolute_difference_in_changes_between_members_as_percent_of_their_mean_size": 63.2}, "HSE06-D3 against r²SCAN+rVV10": {"on_each_member's_sign": {"agree": 3, "disagree": 0}, "on_each_pair's_order": {"agree": 3, "disagree": 0}, "mean_difference": 0.0533, "mean_absolute_difference_as_percent_of_the_mean_size": 9.1, "mean_absolute_difference_in_changes_between_members_as_percent_of_their_mean_size": 11.8}, "ωB97M-V against r²SCAN+rVV10": {"on_each_member's_sign": {"agree": 3, "disagree": 0}, "on_each_pair's_order": {"agree": 3, "disagree": 0}, "mean_difference": 0.00667, "mean_absolute_difference_as_percent_of_the_mean_size": 1.1, "mean_absolute_difference_in_changes_between_members_as_percent_of_their_mean_size": 1.5}}}]}